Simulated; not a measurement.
{"formula": "Lu3CmS6", "space_group": "P2_1/m", "property": "magnetic ground state among collinear orders", "method": {"name": "r²SCAN", "program": "dft", "known_error": "On compounds of Ce, Yb and the actinides in our tests, it told rightly whether a magnet has a net moment or is an antiferromagnet in 29 of 41, and gave moments to 30 of 43 that have no magnetic order."}, "notes": ["The moments are spins alone, and a site's is that within a sphere whose radius is about 0.4 of its atom's shortest bond.", "The values with spin–orbit coupling rest on a further run, with no atom moved and the spins started along c. All the others leave it out.", "Nearly all the compounds of Cm from which the hull is built are copies of like elements' compounds, so a missing competing phase is likelier than usual.", "The gap in r²SCAN is typically 20 to 30% too narrow, by our tests."], "caution": "Some of these results are doubtful; see the notes after them.", "values": {"magnetic_order": "antiferromagnetic", "kind_of_order_is_decided_in_this_method": true, "net_moment_μB_per_formula_unit": 0.0, "site_moments_μB": {"Cm": [6.74, -6.74]}, "with_spin_orbit": {"sizes_of_spin_moments_μB": {"Cm": 6.57}}, "without_it_on_the_same_k_points": {"sizes_of_spin_moments_μB": {"Cm": 6.74}}, "list_of_orders": [{"order": "spins opposed in none of the Cm–Cm pairs at 3.90 Å, all at 4.56 Å, none at 7.46 Å and none at 10.16 Å", "energy_meV_per_magnetic_atom": -1.7}, {"order": "spins opposed in none of the Cm–Cm pairs at 3.90 Å, all at 4.56 Å, none at 7.46 Å and all at 10.16 Å", "energy_meV_per_magnetic_atom": -1.6}, {"order": "the ground state's order (spins opposed in none of the Cm–Cm pairs at 3.90 Å, all at 4.56 Å, all at 7.46 Å and all at 10.16 Å)", "energy_meV_per_magnetic_atom": -1.6}, {"order": "spins opposed in none of the Cm–Cm pairs at 3.90 Å, all at 4.56 Å, all at 7.46 Å and none at 10.16 Å", "energy_meV_per_magnetic_atom": -1.5}, {"order": "spins opposed in all of the Cm–Cm pairs at 3.90 Å, half at 4.56 Å, half at 7.46 Å and half at 10.16 Å", "energy_meV_per_magnetic_atom": -0.4}, {"order": "parallel spins", "energy_meV_per_magnetic_atom": 0}]}, "structure": {"cell": {"a": 10.9, "b": 3.898, "c": 11.137, "beta": 109.03}, "sites": [["Lu", "2e", 0.0599, 0.25, 0.1667], ["Lu", "2e", 0.3389, 0.25, 0.9134], ["Lu", "2e", 0.8194, 0.25, 0.4989], ["Cm", "2e", 0.4516, 0.25, 0.3049], ["S", "2e", 0.0229, 0.25, 0.3877], ["S", "2e", 0.1059, 0.25, 0.9408], ["S", "2e", 0.3831, 0.25, 0.5362], ["S", "2e", 0.5814, 0.25, 0.9069], ["S", "2e", 0.6973, 0.25, 0.2493], ["S", "2e", 0.7646, 0.25, 0.7282]], "relaxed_in": "r²SCAN", "starting_structure": "a guess, made by putting other elements into another crystal's structure, with its cell estimated from like compounds, by learned potentials and a fit to DFT's volumes"}, "ground_state": {"method": "r²SCAN", "program": "dft", "energy_above_hull_meV_per_atom": 0}, "notes_on_the_results": {"notes": ["By their coarse meshes of k-points, the list's energies can be several meV off.", "Spins are parallel out to 3.90 Å, and opposed in all of the Cm–Cm pairs at 4.56 Å. The spins form alternating (001) layers, 4.1 to 6.4 Å apart.", "This is the lowest state found from nine collinear starts. The list's distances and energies, per Cm, are from rougher runs with fewer k-points, on the structure relaxed from parallel spins. With the full k-points, and relaxed only where that promised a gain, this state lies 1.6 meV per Cm below parallel spins. Relaxing this order promised next to no gain, so its structure is the one to which the parallel start relaxed. The order that is lowest in the list has no final run to set against this one, so the pattern of the opposed spins is in doubt. The list leaves out further states, from −0.2 up."]}}